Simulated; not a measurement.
{"material": "Fm-3m CaF₂(110) on Ia-3 Dy₂O₃(110)", "family": "junctions of semiconductors and insulators", "design": {"substrate": "Dy2O3", "film": "CaF2", "fit": 1}, "method": "One abrupt interface between two stoichiometric slabs in vacuum, at 0 K, with the film strained to the substrate. Indices are on the axes of each space group's standard setting. Each crystal was relaxed beforehand in r²SCAN+rVV10 in VASP. The learned potential PET-MAD ranked its faces and endings, and with D3 chose the arrangement, and but for magnetic metals and some other magnets set the film's thinning and inner displacements and each slab's far face, which DFT holds as they are. r²SCAN+rVV10 in our DFT code (PAW, 480 eV, dipole correction) relaxed up to 6 Å on each side of the interface, and the same atoms of each slab alone, for up to three pairs of endings. The values are those of the pair with the highest work of separation less the cost of its two cuts, which is the potential's less what the bare slabs gain in DFT. Band edges are those of the unstrained bulk crystals in HSE06, plus any spin–orbit shift from r²SCAN in VASP, lined up by the atoms' potentials in each slab's middle, and followed to the interface along any field there.", "check_against_measurements": {"summary": "The valence offsets were compared with published measurements on 103 pairs, whatever face was measured, and the conduction offsets on 40, many of them derived from measured gaps. They were 0.91 and 0.93 eV off (root mean square). Half of the valence offsets were within 0.38 eV, but 19 missed by over 1 eV, and the worst by 3.9 eV. Sorted afterwards, those with a face that is said to be made neutral by a partly filled plane, or with a warning of a field, did no better than predicting no change, and those with a gap of over 6 eV were about 1.2 eV off. The work and the dipole are unchecked. About a fifth of the library was added after this comparison: most of its magnets, ordered alloys and semimetals, every crystal of over 24 atoms, and those with Pr, Nd or a noble gas.", "properties": {"valence offset": {"bar": "missed, with a mean error in a change of 0.92 eV, against a bar of 0.35 and 1.76 for predicting no change", "least_change_taken_as_resolved": "0.95 eV"}, "conduction offset": {"bar": "missed, with a mean error in a change of 0.70 eV, against a bar of 0.35 and 1.42 for predicting no change", "least_change_taken_as_resolved": "0.95 eV"}}}, "known_limit": "Where our DFT code holds a lanthanide's 4f shell in the core, it uses pslibrary's PAW files with an added f projector. That projector was set by agreement with VASP, so a repeat in VASP isn't wholly independent. Our DFT code often warns that a k-mesh, which is shifted off Γ, lacks the crystal's symmetry. For 107 bulk crystals with that warning, the HSE06 gaps were within 0.1 eV of VASP's. Its effect on the slabs is untested.", "warnings": ["The 4f electrons of Dy are held in the core, as for a trivalent atom, by pslibrary's PAW files with an added f projector that was set by agreement with VASP.", "Only those faces of Dy₂O₃ that have small cells were tried, so it may have one of lower energy.", "Nothing tests how far the two crystals would react in time, or whether this interface could be grown. Other faces, endings or oxygen contents can give very different values."], "substrate": {"formula": "Dy2O3", "space_group": "Ia-3", "lattice_lengths_A": [10.57, 10.57, 10.57], "face": "(110)", "cells_in_the_ending": 1, "outer_planes_before_relaxing": "Dy₃O₃, DyO₃ at 0.4 Å, DyO₃ at 1.9 Å, Dy₃O₂ at 2.2 Å", "on_the_relaxed_bare_face": "each element's outermost atom lies at a depth of 0.0 Å for O and 0.0 Å for Dy", "hse06_gap_eV": 5.49, "r2scan_rvv10_gap_without_spin_orbit_coupling_eV": 4.43, "spin_orbit_coupling_included": true, "bare_ionisation_energy_eV": 5.86, "bare_electron_affinity_eV": 0.37}, "film": {"formula": "CaF2", "space_group": "Fm-3m", "lattice_lengths_A": [5.427, 5.427, 5.427], "face": "(110)", "cells_in_the_ending": 1, "outer_planes_before_relaxing": "CaF₂, CaF₂ at 1.9 Å", "on_the_relaxed_bare_face": "each element's outermost atom lies at a depth of 0.0 Å for F and 0.2 Å for Ca", "note": "The lattice lengths are the unstrained crystal's, and the bare levels the strained film's.", "hse06_gap_eV": 9.49, "r2scan_rvv10_gap_without_spin_orbit_coupling_eV": 7.94, "spin_orbit_coupling_included": false, "bare_ionisation_energy_eV": 8.77, "bare_electron_affinity_eV": -0.73}, "fit": "4 cells of CaF₂(110) on 1 of Dy₂O₃(110), with [1-11] along [1-1-1], in 79.0 Å² and 220 atoms; the film is strained by −2.6% and −2.6% in the plane and +2.5% along its normal", "values": {"valence_offset_eV": -3.1, "conduction_offset_eV": 0.9, "work_of_separation_J_per_m2": 2.08, "shortest_distance_across_A": 2.22, "interface_dipole_eV": -0.2, "alignment": "straddling (type I), with the lower conduction edge in Dy₂O₃ and the higher valence edge in Dy₂O₃"}, "standard_errors": {"work_of_separation_J_per_m2": 0.01, "valence_offset_eV": 0.03, "conduction_offset_eV": 0.03, "interface_dipole_eV": 0.07}, "definitions": {"valence_offset_eV": "The film's valence edge less the substrate's.", "conduction_offset_eV": "The film's conduction edge less the substrate's.", "work_of_separation_J_per_m2": "The energy to part the interface into two relaxed slabs, with the film still strained.", "shortest_distance_across_A": "The shortest distance between an atom of the substrate and one of the film.", "interface_dipole_eV": "How far joining raises the film's levels against the substrate's, from where a common vacuum level puts them.", "standard_errors": "Rough allowances for tied endings, a field in a slab, charge in r²SCAN's bands or a semimetal's gap on the k-mesh. They aren't statistical, and leave out the method's own error."}, "search": ["the learned potential PET-MAD, with D3's dispersion, relaxed 32 placings of 2 pairs of endings, and has a work of separation of 2.14 J/m² for this one", "Dy₂O₃ ends, before relaxing and in one cell of its face, in Dy₃O₃, DyO₃ at 0.4 Å, DyO₃ at 1.9 Å, Dy₃O₂ at 2.2 Å", "CaF₂ ends, before relaxing and in one cell of its face, in CaF₂, CaF₂ at 1.9 Å", "the potential has no spin, and was given Y in place of Dy"], "other_endings": ["in the same DFT with Dy₂O₃ ending in DyO₃, Dy₃O₂ at 0.4 Å, O at 0.6 Å, Dy₃O₃ at 2.1 Å, which ranks 0.01 J/m² behind: valence offset −3.04 eV, conduction offset +0.96 eV, dipole −0.34 eV and work of separation 2.07 J/m², with a bare ionisation energy of 6.06 eV for Dy₂O₃ and Ca–O nearest across (its joined cell's furthest atom, of F, moved 0.32 Å)", "another pair of endings ties with the first, in this ranking or in the potential's alone, so its values could have come first"], "bonding": "shortest distance across 2.22 Å (Ca–O, the film's atom first); contacts within 1.17 times their covalent radii and 0.7 Å of both atoms' shortest: Ca–O 7.6 per nm² at 2.22–2.43 Å, F–Dy 10.1 per nm² at 2.25–2.59 Å", "structure": {"cell_A": [[9.154, 0.0, 0.0], [-3.051, 8.63, 0.0], [0.0, 0.0, 50.4]], "symbols": "O Dy O O Dy Dy O O Dy O Dy O O O Dy Dy O O O Dy O Dy O O Dy Dy O O Dy O Dy O O O Dy Dy O O O Dy O Dy O O Dy Dy O O Dy O Dy O O O Dy Dy O O O Dy O Dy O O Dy Dy O O Dy O Dy O O O Dy Dy O O O Dy O Dy O O Dy Dy O O Dy O Dy O O O Dy Dy O O O Dy Ca F F Ca F F Ca F F Ca F F Ca F F Ca F F Ca F F Ca F F Ca F F Ca F F Ca F F Ca F F Ca F F Ca F F Ca F F Ca F F Ca F F Ca F F Ca F F Ca F F Ca F F Ca F F Ca F F Ca F F Ca F F Ca F F Ca F F Ca F F Ca F F Ca F F Ca F F Ca F F Ca F F Ca F F Ca F F Ca F F Ca F F Ca F F Ca F F Ca F F", "substrate_atoms": 100, "positions_from_the_learned_potential_A": [[0.85, 4.25, 6.78], [4.31, 0.21, 6.97], [3.82, 2.33, 6.85], [6.64, 5.92, 7.0], [1.54, 2.22, 7.15], [4.6, 6.52, 7.18], [2.44, 6.97, 7.04], [-0.66, 1.95, 7.35], [-1.24, 4.16, 7.33], [2.26, 0.02, 7.39], [1.72, 5.34, 8.5], [5.24, 7.82, 8.73], [5.24, 0.81, 8.8], [4.03, 5.22, 8.77], [4.4, 2.99, 8.89], [-1.71, 7.25, 8.81], [6.59, 3.38, 9.03], [2.08, 3.1, 9.07], [-0.47, 5.39, 9.03], [7.47, 1.25, 9.14], [-0.73, 8.53, 10.45], [4.37, 6.62, 10.57], [2.05, 6.43, 10.52], [-0.46, 2.31, 10.71], [-1.51, 4.32, 10.79], [1.52, 8.63, 10.8], [6.58, 6.33, 10.85], [4.05, 2.21, 11.01], [1.73, 2.02, 11.01], [6.84, 0.07, 11.11], [-1.33, 7.41, 12.41], [6.58, 3.23, 12.49], [4.05, 5.57, 12.5], [-0.47, 5.25, 12.58], [1.72, 5.67, 12.65], [7.82, 1.36, 12.65], [2.05, 3.46, 12.73], [0.85, 7.83, 12.81], [0.85, 0.8, 12.82], [4.38, 3.38, 12.89], [3.9, 8.62, 14.2], [7.43, 4.45, 14.28], [-2.32, 6.71, 14.29], [3.78, 1.84, 14.43], [4.58, 6.47, 14.52], [1.53, 2.16, 14.52], [-0.73, 2.48, 14.61], [2.32, 6.24, 14.75], [1.72, 8.49, 14.76], [5.25, 4.32, 14.84], [7.82, 0.94, 16.15], [2.2, 3.51, 16.22], [-0.85, 5.11, 16.23], [1.0, 0.86, 16.31], [-1.72, 7.27, 16.39], [4.38, 2.96, 16.39], [0.47, 7.7, 16.47], [5.11, 7.37, 16.54], [5.63, 1.09, 16.55], [1.33, 5.53, 16.63], [5.38, 4.23, 17.94], [1.33, 2.3, 18.02], [8.16, 2.11, 18.03], [2.58, 6.61, 18.17], [4.58, 0.0, 18.26], [-1.53, 4.32, 18.26], [3.53, 2.02, 18.35], [-2.05, 6.52, 18.49], [4.77, 6.33, 18.5], [0.73, 4.4, 18.58], [4.78, 3.1, 19.91], [0.47, 7.55, 19.96], [1.01, 1.24, 19.94], [5.63, 0.92, 20.05], [7.83, 1.34, 20.12], [1.72, 5.68, 20.17], [5.1, 7.77, 20.2], [6.97, 3.51, 20.27], [3.9, 5.12, 20.28], [-1.73, 7.69, 20.36], [0.87, 4.3, 21.71], [4.38, 0.14, 21.8], [3.83, 2.4, 21.78], [6.8, 6.17, 21.91], [1.57, 2.17, 21.98], [4.53, 6.45, 22.06], [2.28, 6.78, 22.12], [8.45, 1.86, 22.21], [-1.33, 4.19, 22.24], [2.2, 0.0, 22.32], [1.67, 5.15, 23.73], [5.27, 7.77, 23.77], [5.19, 0.8, 23.79], [3.94, 5.15, 23.73], [4.42, 3.02, 23.92], [-1.73, 7.29, 23.8], [6.65, 3.27, 23.84], [2.09, 2.96, 23.96], [-0.53, 5.5, 23.95], [7.35, 1.13, 23.98], [-1.55, 7.53, 43.43], [0.72, 7.5, 43.61], [-0.76, 5.4, 43.62], [7.61, 4.29, 41.7], [6.85, 6.47, 41.6], [-0.79, 8.6, 41.6], [-1.55, 7.53, 39.64], [0.75, 7.55, 39.66], [-0.8, 5.36, 39.66], [7.6, 4.3, 37.69], [6.85, 6.47, 37.69], [-0.8, 8.59, 37.69], [-1.55, 7.53, 35.72], [0.75, 7.55, 35.72], [-0.8, 5.36, 35.73], [7.6, 4.3, 33.76], [6.85, 6.47, 33.76], [-0.8, 8.59, 33.76], [-1.55, 7.53, 31.79], [0.75, 7.55, 31.79], [-0.8, 5.36, 31.79], [7.62, 4.29, 29.83], [6.85, 6.47, 29.82], [-0.8, 8.58, 29.8], [-1.6, 7.49, 27.87], [0.7, 7.56, 27.77], [-0.83, 5.36, 27.84], [7.62, 4.31, 25.78], [6.79, 6.48, 25.87], [-0.82, 8.6, 25.52], [1.5, 5.37, 43.43], [3.77, 5.35, 43.61], [2.29, 3.24, 43.62], [1.5, 2.14, 41.7], [0.75, 4.31, 41.6], [2.26, 6.44, 41.6], [1.5, 5.37, 39.64], [3.81, 5.4, 39.66], [2.25, 3.2, 39.66], [1.5, 2.14, 37.69], [0.75, 4.31, 37.69], [2.25, 6.44, 37.69], [1.5, 5.37, 35.72], [3.8, 5.39, 35.72], [2.25, 3.2, 35.73], [1.5, 2.14, 33.76], [0.75, 4.31, 33.76], [2.25, 6.44, 33.76], [1.5, 5.37, 31.79], [3.8, 5.39, 31.79], [2.25, 3.2, 31.79], [1.52, 2.13, 29.86], [0.75, 4.31, 29.81], [2.23, 6.45, 29.8], [1.47, 5.38, 27.87], [3.73, 5.45, 27.77], [2.3, 3.2, 27.92], [1.57, 2.2, 26.0], [0.82, 4.31, 25.98], [2.16, 6.5, 25.57], [7.61, 1.06, 43.43], [0.72, 1.03, 43.61], [5.34, 7.56, 43.62], [4.55, 6.45, 41.7], [3.8, 8.62, 41.6], [8.36, 2.12, 41.6], [7.61, 1.06, 39.64], [0.75, 1.08, 39.66], [5.3, 7.51, 39.66], [4.55, 6.45, 37.69], [3.8, 8.63, 37.69], [8.36, 2.12, 37.69], [7.6, 1.06, 35.72], [0.75, 1.08, 35.72], [5.3, 7.52, 35.73], [4.55, 6.45, 33.76], [3.8, 8.63, 33.76], [8.36, 2.12, 33.76], [7.6, 1.06, 31.79], [0.75, 1.08, 31.79], [5.3, 7.52, 31.79], [4.54, 6.46, 29.82], [3.8, 8.63, 29.83], [8.38, 2.11, 29.82], [7.62, 1.03, 27.91], [0.78, 1.04, 27.82], [5.29, 7.5, 27.85], [4.5, 6.41, 25.69], [6.83, 0.02, 25.98], [-0.7, 2.05, 25.73], [4.56, 3.22, 43.43], [6.82, 3.19, 43.61], [5.34, 1.09, 43.62], [1.5, 8.61, 41.7], [3.8, 2.15, 41.6], [5.31, 4.28, 41.6], [4.55, 3.22, 39.64], [6.86, 3.24, 39.66], [5.3, 1.04, 39.66], [1.5, 8.61, 37.69], [3.8, 2.16, 37.69], [5.3, 4.28, 37.69], [4.55, 3.22, 35.72], [6.85, 3.24, 35.72], [5.3, 1.04, 35.73], [1.5, 8.61, 33.76], [3.8, 2.16, 33.76], [5.3, 4.28, 33.76], [4.55, 3.22, 31.79], [6.85, 3.24, 31.79], [5.3, 1.04, 31.79], [1.49, 8.62, 29.85], [3.82, 2.16, 29.84], [5.31, 4.3, 29.79], [4.6, 3.26, 27.9], [6.93, 3.19, 27.8], [5.3, 1.04, 27.89], [4.56, 0.01, 25.91], [3.85, 2.14, 25.97], [5.28, 4.25, 25.96]], "relaxed_positions_A": [[0.85, 4.25, 6.78], [4.31, 0.21, 6.97], [3.82, 2.33, 6.85], [6.64, 5.92, 7.0], [1.54, 2.22, 7.15], [4.6, 6.52, 7.18], [2.44, 6.97, 7.04], [-0.66, 1.95, 7.35], [-1.24, 4.16, 7.33], [2.26, 0.02, 7.39], [1.72, 5.34, 8.5], [5.24, 7.82, 8.73], [5.24, 0.81, 8.8], [4.03, 5.22, 8.77], [4.4, 2.99, 8.89], [-1.71, 7.25, 8.81], [6.59, 3.38, 9.03], [2.08, 3.1, 9.07], [-0.47, 5.39, 9.03], [7.47, 1.25, 9.14], [-0.73, 8.53, 10.45], [4.37, 6.62, 10.57], [2.05, 6.43, 10.52], [-0.46, 2.31, 10.71], [-1.51, 4.32, 10.79], [1.52, 8.63, 10.8], [6.58, 6.33, 10.85], [4.05, 2.21, 11.01], [1.73, 2.02, 11.01], [6.84, 0.07, 11.11], [-1.33, 7.41, 12.41], [6.58, 3.23, 12.49], [4.05, 5.57, 12.5], [-0.47, 5.25, 12.58], [1.72, 5.67, 12.65], [7.82, 1.36, 12.65], [2.05, 3.46, 12.73], [0.85, 7.83, 12.81], [0.85, 0.8, 12.82], [4.38, 3.38, 12.89], [3.9, 8.62, 14.2], [7.43, 4.45, 14.28], [-2.32, 6.71, 14.29], [3.78, 1.84, 14.43], [4.58, 6.47, 14.52], [1.53, 2.16, 14.52], [-0.73, 2.48, 14.61], [2.32, 6.24, 14.75], [1.72, 8.49, 14.76], [5.25, 4.32, 14.84], [7.82, 0.94, 16.15], [2.2, 3.51, 16.22], [-0.85, 5.11, 16.23], [1.0, 0.86, 16.31], [-1.72, 7.27, 16.39], [4.38, 2.96, 16.39], [0.47, 7.7, 16.47], [5.11, 7.37, 16.54], [5.63, 1.09, 16.55], [1.33, 5.53, 16.63], [5.38, 4.23, 17.94], [1.33, 2.3, 18.02], [8.16, 2.11, 18.03], [2.58, 6.61, 18.17], [4.58, 0.0, 18.26], [-1.53, 4.32, 18.26], [3.53, 2.02, 18.35], [-2.05, 6.52, 18.49], [4.77, 6.33, 18.5], [0.73, 4.4, 18.58], [4.78, 3.1, 19.89], [0.47, 7.55, 19.97], [1.01, 1.23, 19.95], [5.63, 0.92, 20.06], [7.83, 1.34, 20.11], [1.72, 5.68, 20.14], [5.1, 7.77, 20.2], [6.97, 3.51, 20.27], [3.89, 5.12, 20.29], [-1.74, 7.68, 20.35], [0.87, 4.3, 21.71], [4.38, 0.13, 21.77], [3.83, 2.4, 21.78], [6.8, 6.17, 21.9], [1.57, 2.17, 21.96], [4.52, 6.45, 22.03], [2.28, 6.78, 22.12], [8.46, 1.87, 22.2], [-1.33, 4.18, 22.23], [2.2, 0.01, 22.33], [1.67, 5.16, 23.69], [5.26, 7.76, 23.76], [5.2, 0.79, 23.77], [3.95, 5.15, 23.72], [4.42, 3.02, 23.89], [-1.73, 7.28, 23.77], [6.66, 3.27, 23.84], [2.09, 2.97, 23.95], [-0.53, 5.5, 23.94], [7.35, 1.13, 23.96], [-1.55, 7.53, 43.36], [0.72, 7.5, 43.53], [-0.76, 5.4, 43.54], [7.61, 4.29, 41.62], [6.85, 6.47, 41.53], [-0.79, 8.6, 41.53], [-1.55, 7.53, 39.56], [0.76, 7.55, 39.59], [-0.8, 5.36, 39.59], [7.61, 4.3, 37.62], [6.86, 6.47, 37.62], [-0.8, 8.59, 37.62], [-1.55, 7.53, 35.65], [0.75, 7.55, 35.65], [-0.8, 5.36, 35.65], [7.61, 4.3, 33.69], [6.86, 6.47, 33.69], [-0.8, 8.59, 33.69], [-1.55, 7.53, 31.72], [0.75, 7.55, 31.72], [-0.8, 5.36, 31.72], [7.62, 4.29, 29.75], [6.85, 6.47, 29.77], [-0.8, 8.58, 29.75], [-1.59, 7.5, 27.79], [0.71, 7.56, 27.74], [-0.82, 5.37, 27.8], [7.62, 4.31, 25.73], [6.78, 6.47, 25.84], [-0.83, 8.58, 25.53], [1.5, 5.37, 43.36], [3.77, 5.35, 43.53], [2.29, 3.24, 43.54], [1.5, 2.14, 41.62], [0.75, 4.31, 41.53], [2.26, 6.44, 41.53], [1.5, 5.37, 39.56], [3.81, 5.39, 39.59], [2.25, 3.2, 39.59], [1.5, 2.14, 37.62], [0.75, 4.31, 37.62], [2.25, 6.44, 37.62], [1.5, 5.37, 35.65], [3.8, 5.39, 35.65], [2.25, 3.2, 35.65], [1.5, 2.14, 33.69], [0.75, 4.31, 33.69], [2.25, 6.44, 33.69], [1.5, 5.37, 31.72], [3.8, 5.39, 31.72], [2.25, 3.2, 31.72], [1.52, 2.13, 29.78], [0.75, 4.31, 29.76], [2.23, 6.45, 29.76], [1.48, 5.38, 27.8], [3.74, 5.45, 27.74], [2.3, 3.21, 27.88], [1.57, 2.19, 25.95], [0.79, 4.28, 25.97], [2.14, 6.47, 25.57], [7.61, 1.06, 43.36], [0.72, 1.03, 43.53], [5.34, 7.56, 43.54], [4.56, 6.45, 41.62], [3.8, 8.62, 41.53], [8.36, 2.12, 41.53], [7.61, 1.06, 39.56], [0.76, 1.08, 39.59], [5.3, 7.51, 39.59], [4.55, 6.45, 37.62], [3.8, 8.63, 37.62], [8.36, 2.12, 37.62], [7.61, 1.06, 35.65], [0.75, 1.08, 35.65], [5.31, 7.51, 35.65], [4.55, 6.45, 33.69], [3.8, 8.63, 33.69], [8.36, 2.12, 33.69], [7.61, 1.06, 31.72], [0.75, 1.08, 31.72], [5.31, 7.51, 31.72], [4.54, 6.46, 29.74], [3.8, 8.63, 29.78], [8.37, 2.11, 29.77], [7.62, 1.03, 27.84], [0.78, 1.05, 27.8], [5.31, 7.51, 27.81], [4.49, 6.4, 25.63], [6.81, 0.0, 25.95], [-0.71, 2.02, 25.71], [4.56, 3.22, 43.36], [6.83, 3.19, 43.53], [5.34, 1.09, 43.54], [1.5, 8.61, 41.62], [3.8, 2.15, 41.53], [5.31, 4.28, 41.53], [4.56, 3.22, 39.56], [6.86, 3.24, 39.59], [5.3, 1.04, 39.59], [1.5, 8.61, 37.62], [3.8, 2.16, 37.62], [5.31, 4.28, 37.62], [4.55, 3.22, 35.65], [6.86, 3.23, 35.65], [5.31, 1.04, 35.65], [1.5, 8.61, 33.69], [3.8, 2.16, 33.69], [5.31, 4.28, 33.69], [4.55, 3.22, 31.72], [6.86, 3.23, 31.72], [5.31, 1.04, 31.72], [1.49, 8.62, 29.77], [3.81, 2.15, 29.79], [5.31, 4.3, 29.75], [4.6, 3.26, 27.84], [6.93, 3.19, 27.77], [5.3, 1.05, 27.84], [4.56, -0.01, 25.85], [3.84, 2.13, 25.93], [5.28, 4.25, 25.94]], "largest_force_eV_per_A": 0.014}, "notes_on_the_results": {"warnings": ["In the slab of CaF₂, the elements' potentials have shifted from the bulk's by amounts that differ by 0.26 eV, and their mean places its edges."]}, "run_times": ["structure search with the learned potential PET-MAD and D3 (220 atoms): 370 s on 16 vCPUs (AMD EPYC).", "r²SCAN+rVV10 potentials and edges of a bulk crystal in our DFT code, 2 runs (3 to 40 atoms): 9 s each on 16 vCPUs (AMD EPYC, Intel Xeon).", "HSE06 band edges of a bulk crystal in our DFT code (40 atoms): 116 s on 60 vCPUs (AMD EPYC).", "HSE06 band edges of a bulk crystal in our DFT code (3 atoms): 5 s on 16 vCPUs (Intel Xeon).", "r²SCAN+rVV10 relaxation of a slab in our DFT code, 5 runs (100 to 220 atoms): 68 to 1,013 s each on 16 vCPUs (AMD EPYC, Intel Xeon).", "r²SCAN+rVV10 single point of a slab in our DFT code, 2 runs (220 atoms): 354 to 409 s each on 60 vCPUs (Intel Xeon).", "r²SCAN+rVV10 single point of a slab in our DFT code, 3 runs (100 to 120 atoms): 76 to 283 s each on 16 vCPUs (AMD EPYC, Intel Xeon)."]}